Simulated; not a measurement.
{"formula": "Eu3(BH4)3(BO3)", "space_group": "Cmc2_1", "property": "Bader charges", "method": {"name": "r²SCAN, with Bader's analysis of the density", "program": "our DFT code", "known_error": "In our tests on over 100 crystals, our DFT code's and VASP's mean charges of an element differed by 0.01 e in the median, and by about 0.3 e at most, in perchlorates, where our DFT code's match a calculation with all the electrons."}, "notes": ["Sites are numbered by element in the order of the structure's list, and are given only where an element's atoms differ by 0.05 e or more.", "A Bader charge is not an oxidation state: in a salt it's usually smaller, and in an alloy it also counts how the atoms share the space.", "Our own script averages the atoms' charges, and gives any maximum of the density on a bond between two like atoms of a non-metal or metalloid to those atoms.", "The remaining notes are on the crystal's structure and ground state.", "r²SCAN can make the volume of a compound of divalent Eu 5% too small.", "r²SCAN puts europium's filled 4f states too high, so the real gap may be much wider than r²SCAN's.", "r²SCAN can choose the wrong magnetic order, or give one to a crystal that really has none."], "structure": {"cell": {"a": 9.239, "b": 8.352, "c": 12.326}, "sites": [["Eu", "4a", 0, 0.0598, 0], ["Eu", "8b", 0.2356, 0.2233, 0.2647], ["H", "4a", 0, 0.3622, 0.7916], ["H", "4a", 0, 0.4064, 0.3271], ["H", "8b", 0.1061, 0.4856, 0.1942], ["H", "8b", 0.1255, 0.2361, 0.4539], ["H", "8b", 0.1637, 0.3232, 0.9746], ["H", "8b", 0.1913, 0.128, 0.5891], ["H", "8b", 0.2413, 0.3567, 0.5592], ["B", "4a", 0, 0.0048, 0.2745], ["B", "4a", 0, 0.4978, 0.7522], ["B", "8b", 0.2251, 0.2247, 0.5184], ["O", "4a", 0, 0.1185, 0.1933], ["O", "8b", 0.129, 0.0421, 0.8208]], "relaxed_in": "r²SCAN", "starting_structure": "a guess, made by putting other elements into another crystal's structure, and relaxing or resizing it with learned potentials"}, "values": {"mean_charges_e": {"Eu": 1.62, "H": -0.65, "B": 1.93, "O": -1.59}, "charges_of_unlike_sites_e": {"B1": 2.38, "B2": 1.79, "B3": 1.79}, "mean_basin_volumes_Å3": {"Eu": 19.1, "H": 9.8, "B": 3.3, "O": 15.5}}, "ground_state": {"method": "r²SCAN", "program": "our DFT code", "energy_above_hull_meV_per_atom": 0, "magnetic_order": "ferromagnetic"}, "run_times": {"this_property": ["Our DFT code, r²SCAN single point with Bader charges (44 atoms, 96 k-points, spin-polarised): 3.1 min on 16 vCPUs (Intel Xeon)."]}}